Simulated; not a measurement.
{"formula": "K2LiLuAs2", "space_group": "Ibam", "property": "Bader charges", "method": {"name": "r²SCAN+rVV10, with Bader's analysis of the density", "program": "our DFT code", "known_error": "In our tests on over 100 crystals, our DFT code's and VASP's mean charges of an element differed by 0.01 e in the median, and by about 0.3 e at most, in perchlorates, where our DFT code's match a calculation with all the electrons."}, "notes": ["A Bader charge is not an oxidation state: in a salt it's usually smaller, and in an alloy it also counts how the atoms share the space.", "Our own script averages the atoms' charges, and gives any maximum of the density on a bond between two like atoms of a non-metal or metalloid to those atoms.", "The remaining notes are on the crystal's structure and ground state.", "The gap in r²SCAN+rVV10 is typically 20 to 30% too narrow, by our tests."], "structure": {"cell": {"a": 6.686, "b": 14.92, "c": 6.78}, "sites": [["K", "8j", 0.2075, 0.1803, 0], ["Li", "4a", 0, 0, 0.25], ["Lu", "4b", 0.5, 0, 0.25], ["As", "8j", 0.2425, 0.4053, 0]], "relaxed_in": "r²SCAN+rVV10", "starting_structure": "a guess, made by putting other elements into another crystal's structure, and relaxing or resizing it with learned potentials"}, "values": {"mean_charges_e": {"K": 0.75, "Li": 0.87, "Lu": 1.61, "As": -1.99}, "mean_basin_volumes_Å3": {"K": 24.1, "Li": 4.2, "Lu": 17.3, "As": 49.7}}, "ground_state": {"method": "r²SCAN+rVV10", "program": "our DFT code", "energy_above_hull_meV_per_atom": 0, "magnetic_order": "none"}, "run_times": {"this_property": ["Our DFT code, r²SCAN+rVV10 single point with Bader charges (12 atoms, 120 k-points): 50 s on 4 vCPUs (Intel Xeon)."]}}